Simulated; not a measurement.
{"formula": "Mg2InN", "space_group": "Cmcm", "property": "orbital make-up of the electronic states", "method": {"name": "r²SCAN, with Löwdin's projections of the states", "program": "our DFT code", "known_error": "In our tests on 61 crystals, our DFT code and VASP agreed within 0.05 eV on a centre and 1 point on a share nine times in ten, but another choice of orbitals often changes a share by 10 to 60% of itself, and typically moves a centre by 0.1 eV, or by 0.3 for an early metal's d and 0.7 for a metal's p."}, "notes": ["Our DFT code projects the states on free atoms' orbitals, made orthogonal by Löwdin's method, and our own script averages over energy, so counts and shares are approximate.", "A shell's centre is the mean energy of the middle 80% of its filled states, over all its element's atoms, and its marks are the means around their 10% and 90% points. Its count includes its share of the bonds, so a formally empty shell has one too.", "What a shell has below the lowest energy that is counted, as in the 2s bands of N, O and F, is left out, so its count can be short.", "Energies are from the Fermi level, and states are counted down to −12 eV, or −17 for In 5s. A shell may have gaps between its marks, so its centre is a mean and needn't be a level. Weight in a distant band can pull a mark far out, and the centre too.", "Densities of states are of both spins, and are converged to about 5%, except beside narrow peaks and in dips. Those at the Fermi level are averaged over about 0.1 eV, so beside a steep edge they take in its tail.", "The rest of the states lies in shells that aren't named, such as most elements' outer s, or in no orbital, as between the atoms. Most metals' empty p shells aren't projected on, so their neighbours' counts and shares take in part of that weight.", "These states are calculated without spin–orbit coupling, which would split In 5p."], "structure": {"cell": {"a": 3.19, "b": 19.64, "c": 4.287}, "sites": [["Mg", "4c", 0, 0.1338, 0.25], ["Mg", "4c", 0, 0.275, 0.25], ["In", "4c", 0, 0.4516, 0.25], ["N", "4c", 0, 0.703, 0.25]], "relaxed_in": "r²SCAN", "starting_structure": "a guess, made by putting other elements into another crystal's structure, and relaxing or resizing it with learned potentials"}, "values": {"filled_shells": {"In 5s": {"electrons_per_atom": 1.3, "centre_eV": -5.58, "lower_mark_eV": -8.5, "upper_mark_eV": -1.9}, "In 5p": {"electrons_per_atom": 2.4, "centre_eV": -2.89, "lower_mark_eV": -6.7, "upper_mark_eV": -0.6}, "N 2p": {"electrons_per_atom": 5.0, "centre_eV": -3.22, "lower_mark_eV": -5.1, "upper_mark_eV": -1.7}}, "states_at_the_fermi_level_per_eV_per_atom": 0.11, "mean_states_per_eV_per_atom_in_ranges_from_the_fermi_level": {"−1.5 to 0 eV": 0.22, "−0.3 to 0 eV": 0.12, "0 to 0.3 eV": 0.11, "0 to 1.5 eV": 0.2}, "shares_at_the_fermi_level_percent": {"In 5p": 68, "In 5s": 13, "N 2p": 8, "the rest": 11}, "states_at_the_fermi_level_per_eV_per_atom_of_its_element": {"In 5s": 0.058, "In 5p": 0.29, "N 2p": 0.037}}, "ground_state": {"method": "r²SCAN", "program": "our DFT code", "energy_above_hull_meV_per_atom": 61, "magnetic_order": "none"}, "notes_on_the_results": {"notes": ["Within 1.5 eV of the Fermi level the density of states, per eV and atom and averaged over about 0.1 eV, is highest (0.36) at the lower end of that range. Within 1.5 eV of the Fermi level it is lowest (0.094) at +0.05 eV."]}, "run_times": {"this_property": ["Our DFT code, r²SCAN single point with density of states (8 atoms, 968 k-points, 6,615-point k-mesh for the density of states): 33 s on 16 vCPUs (AMD EPYC)."]}}